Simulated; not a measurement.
{"series": "Adsorption of compounds of Al on Si(100)-(2×1), with one F on each dimer atom", "what_changes": "the ligands", "about": "These values are gathered from the members' own records, and the series may have further members that aren't given here. A pair of members is compared in the methods that have both. The methods disagree on it if two put it in opposite orders, each by more than any stated margin, and it's otherwise too close to tell if one is within that margin. Signs are counted likewise. A percentage is null where the mean size is within the margin. Agreement between methods doesn't show that they're right.", "quantities": [{"quantity": "adsorption energy, in eV", "methods_and_checks": ["Plane-wave PAW DFT, with one adsorbate in a periodic slab's cell. A learned potential proposed the poses, r²SCAN+rVV10 relaxed the best, and the other functionals took its lowest structure, which they relaxed again on metals and left as it was elsewhere, so another form may be lower in them. Each value is for the lowest structure found in which the adsorbate stays whole, counted from the clean slab and the free adsorbate, and is negative for binding. A member that reacted in every start, or in effect in its lowest structure, is missing. Reactions weren't searched for and no barrier was calculated, so a member with no remark on a lower product may be only metastable too. Members can also differ in their cell, as each one's coverage shows, and unlike surfaces in their slab's thickness and in how fully they're ended."], "members": [{"member": "AlCl3", "note": "0.8 per nm²; Al bonded to the surface's F at 1.87 Å; counted from the monomer, though its vapour can be largely dimers; the search also met a lower product of a reaction, at -1.26 eV in r²SCAN+rVV10; its class is unchecked against measurements", "r²SCAN+rVV10": -1.04, "rev-vdW-DF2": -0.86, "RPBE-D3": -0.61, "HSE06-D3": -1.07, "ωB97M-V": -1.16}, {"member": "AlMe2Cl", "note": "0.8 per nm²; Al bonded to the surface's F at 1.96 Å; counted from the monomer, though its vapour can be largely dimers; the search also met a lower product of a reaction, at -2.26 eV in r²SCAN+rVV10; its class is unchecked against measurements", "r²SCAN+rVV10": -0.92, "rev-vdW-DF2": -0.77, "RPBE-D3": -0.54, "HSE06-D3": -0.92, "ωB97M-V": -1.01}, {"member": "AlMe3", "note": "0.8 per nm²; Al bonded to the surface's F at 2.07 Å; counted from the monomer, though its vapour can be largely dimers; the search also met a lower product of a reaction, at -2.27 eV in r²SCAN+rVV10; its class is unchecked against measurements", "r²SCAN+rVV10": -0.63, "rev-vdW-DF2": -0.47, "RPBE-D3": -0.28, "HSE06-D3": -0.61, "ωB97M-V": -0.69}, {"member": "AlMe2(OiPr)", "note": "0.8 per nm²; O bonded to the surface's Si at 1.76 Å; counted from the monomer, though its vapour can be largely dimers; the search also met a lower product of a reaction, at -2.03 eV in r²SCAN+rVV10; its class is unchecked against measurements", "r²SCAN+rVV10": -1.29, "rev-vdW-DF2": -1.12, "RPBE-D3": -0.78, "HSE06-D3": -1.22, "ωB97M-V": -1.35}, {"member": "AlEt3", "note": "0.8 per nm²; Al bonded to the surface's F at 2.12 Å; counted from the monomer, though its vapour can be largely dimers; the search also met a lower product of a reaction, at -2.48 eV in r²SCAN+rVV10; its class is unchecked against measurements", "r²SCAN+rVV10": -0.75, "rev-vdW-DF2": -0.59, "RPBE-D3": -0.44, "HSE06-D3": -0.68, "ωB97M-V": -0.78}], "agreement": {"margin": 0.05, "all methods": {"on_each_member's_sign": {"agree": 5, "disagree": 0}, "on_each_pair's_order": {"agree": 10, "disagree": 0}}, "rev-vdW-DF2 against r²SCAN+rVV10": {"on_each_member's_sign": {"agree": 5, "disagree": 0}, "on_each_pair's_order": {"agree": 10, "disagree": 0}, "mean_difference": 0.164, "mean_absolute_difference_as_percent_of_the_mean_size": 17.7, "mean_absolute_difference_in_changes_between_members_as_percent_of_their_mean_size": 4.3}, "RPBE-D3 against r²SCAN+rVV10": {"on_each_member's_sign": {"agree": 5, "disagree": 0}, "on_each_pair's_order": {"agree": 10, "disagree": 0}, "mean_difference": 0.396, "mean_absolute_difference_as_percent_of_the_mean_size": 42.8, "mean_absolute_difference_in_changes_between_members_as_percent_of_their_mean_size": 29.8}, "HSE06-D3 against r²SCAN+rVV10": {"on_each_member's_sign": {"agree": 5, "disagree": 0}, "on_each_pair's_order": {"agree": 10, "disagree": 0}, "mean_difference": 0.026, "mean_absolute_difference_as_percent_of_the_mean_size": 4.1, "mean_absolute_difference_in_changes_between_members_as_percent_of_their_mean_size": 16.8}, "ωB97M-V against r²SCAN+rVV10": {"on_each_member's_sign": {"agree": 5, "disagree": 0}, "on_each_pair's_order": {"agree": 10, "disagree": 0}, "mean_difference": -0.072, "mean_absolute_difference_as_percent_of_the_mean_size": 7.8, "mean_absolute_difference_in_changes_between_members_as_percent_of_their_mean_size": 13.0}}}]}